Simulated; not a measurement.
{"formula": "Cs2Pt3NpS6", "space_group": "Fmmm", "property": "Bader charges", "method": {"name": "r²SCAN+rVV10, with Bader's analysis of the density", "program": "our DFT code", "known_error": "In our tests on over 100 crystals, our DFT code's and VASP's mean charges of an element differed by 0.01 e in the median, and by about 0.3 e at most, in perchlorates, where our DFT code's match a calculation with all the electrons."}, "notes": ["Sites are numbered by element in the order of the structure's list, and are given only where an element's atoms differ by 0.05 e or more.", "A Bader charge is not an oxidation state: in a salt it's usually smaller, and in an alloy it also counts how the atoms share the space.", "Our own script averages the atoms' charges, and gives any maximum of the density on a bond between two like atoms of a non-metal or metalloid to those atoms.", "The values leave out spin–orbit coupling.", "The remaining notes are on the crystal's structure and ground state.", "A partly filled 5f shell has several states in r²SCAN, and a calculation can end in one that is up to 0.1 eV per atom above the lowest, with another gap and another ranking of the magnetic orders.", "The ground state's moments on neptunium are the spins alone, without the orbital moments that spin–orbit coupling brings. The real moments on neptunium, and their order, may be quite different, or they may vanish.", "r²SCAN puts the filled 5f levels of neptunium too high and the empty ones too low, so the real gap may be much wider than r²SCAN's.", "With spin–orbit coupling a gap in r²SCAN+rVV10 is usually too narrow, so it needn't be nearer the real one than the gap without.", "r²SCAN+rVV10 can choose the wrong magnetic order, or give one to a crystal that really has none."], "structure": {"cell": {"a": 9.731, "b": 14.958, "c": 17.008}, "sites": [["Cs", "8f", 0.25, 0.25, 0.25], ["Cs", "8h", 0, 0.1975, 0], ["Pt", "8g", 0.3317, 0, 0], ["Pt", "16n", 0.1649, 0, 0.1594], ["Np", "8i", 0, 0, 0.3294], ["S", "16m", 0, 0.1068, 0.1974], ["S", "32p", 0.1894, 0.1068, 0.4]], "relaxed_in": "r²SCAN+rVV10", "starting_structure": "a guess, made by putting other elements into another crystal's structure, and relaxing or resizing it with learned potentials"}, "values": {"mean_charges_e": {"Cs": 0.83, "Pt": 0.17, "Np": 1.98, "S": -0.69}, "charges_of_unlike_sites_e": {"Pt1": 0.2, "Pt2": 0.15}, "mean_basin_volumes_Å3": {"Cs": 36.1, "Pt": 21.4, "Np": 18.3, "S": 25.7}}, "ground_state": {"method": "r²SCAN+rVV10", "program": "our DFT code", "energy_above_hull_meV_per_atom": 0, "magnetic_order": "antiferromagnetic"}, "run_times": {"this_property": ["Our DFT code, r²SCAN+rVV10 single point with Bader charges (24 atoms, 72 k-points, spin-polarised): 2.8 min on 16 vCPUs (Intel Xeon)."]}}